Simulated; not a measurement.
{"title": "CBr₄(g) → CBr₃* + Br*, at an adatom and the nearest rest atom (bare In and bare In) on InN(0001)-2×2 with In adatoms", "sort": "dissociative adsorption", "series": [{"series": "dissociative adsorption, as the reaction changes (crystal: InN; face: (0001)-2×2 with metal adatoms; cover of the other sites: none; at an adatom and the nearest rest atom (bare In and bare In))", "what_changes": "the reaction", "here": "CBr₄(g) → CBr₃* + Br*"}, {"series": "dissociative adsorption, as the crystal changes (reaction: CBr₄(g) → CBr₃* + Br*; face: (0001)-2×2 with metal adatoms; cover of the other sites: none; site: an adatom and the nearest rest atom)", "what_changes": "the crystal", "here": "InN, at an adatom and the nearest rest atom (bare In and bare In)"}, {"series": "dissociative adsorption, as the face changes (reaction: CBr₄(g) → CBr₃* + Br*; crystal: InN; cover of the other sites: none)", "what_changes": "the face", "here": "(0001)-2×2 with metal adatoms, at an adatom and the nearest rest atom (bare In and bare In)"}], "method": "The structures were to be converged with r²SCAN+rVV10 on a slab, in the DFT code, after any search for them with a learned potential.", "no_result": "The path has a hump, at which no saddle was found. Nor did the potential find a product that holds together.", "run_times": ["relaxations with the learned potential PET-MAD and D3(BJ) (120 atoms): 31 s on 8 vCPUs (AMD EPYC).", "search for the step's paths with the learned potential PET-MAD and D3(BJ) (125 atoms): 8,529 s on 16 vCPUs (AMD EPYC).", "r²SCAN+rVV10 relaxation, with the learned potential PET-MAD choosing the steps, 3 runs (120 to 125 atoms): 112 to 2,854 s each on 16 vCPUs (AMD EPYC, Intel Xeon).", "r²SCAN+rVV10 single point, with a search for lower electronic states, 3 runs (120 to 125 atoms): 481 to 1,886 s each on 16 vCPUs (AMD EPYC, Intel Xeon).", "r²SCAN+rVV10 relaxation of a molecule in the DFT code, with the learned potential PET-MAD choosing the steps (5 atoms): 31 s on 8 vCPUs (AMD EPYC).", "r²SCAN+rVV10 single point of a molecule in the DFT code, with a search for lower electronic states (5 atoms): 29 s on 8 vCPUs (AMD EPYC).", "r²SCAN+rVV10 search for saddles and their ends in the DFT code, with the learned potential PET-MAD choosing the steps (125 atoms): 13,830 s on 16 vCPUs (Intel Xeon).", "search for the lowest product with the learned potential PET-MAD and D3(BJ) (125 atoms): 265 s on 16 vCPUs (AMD EPYC)."]}